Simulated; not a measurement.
{"material": "Fd-3m TiW(111) [bcc (111)] on R-3m GaGeTe(0001)", "family": "metals on semiconductors and insulators", "design": {"substrate": "GaGeTe", "film": "TiW", "fit": 1}, "method": "One abrupt interface between two stoichiometric slabs in vacuum, at 0 K, with the film strained to the substrate. Indices are on the axes of each space group's standard setting. Each crystal was relaxed beforehand in r²SCAN+rVV10 in VASP. The learned potential PET-MAD ranked its faces and endings, and with D3 chose the arrangement, and but for magnetic metals and some other magnets set the film's thinning and inner displacements and each slab's far face, which DFT holds as they are. r²SCAN+rVV10 in our DFT code (PAW, 480 eV, dipole correction) relaxed up to 6 Å on each side of the interface, and the same atoms of each slab alone, for up to three pairs of endings. The values are those of the pair with the highest work of separation less the cost of its two cuts, which is the potential's less what the bare slabs gain in DFT. Band edges are those of the unstrained bulk crystals in HSE06, plus any spin–orbit shift from r²SCAN in VASP, lined up by the atoms' potentials in each slab's middle, and followed to the interface along any field there.", "check_against_measurements": {"summary": "The barriers were compared with published measurements on 249 pairs, whatever face was measured and with a pair's two barriers related by its measured gap, and were 0.45 eV off for electrons and 0.53 for holes (root mean square), with the largest misses on wide gaps. Their differences between two substrates under one metal beat predicting none, though for electrons only narrowly without the gaps of over 5 eV, but those between two metals on one substrate didn't: they were 0.44 eV off against 0.38, though 70% of those measured at 0.2 eV or more had the right sign. The works were compared with those of 62 pairs, mostly from liquid drops on ceramics or glass and then raised by 28% (the median by which the solid metals' calculated surface energies exceed their liquids' measured surface tensions), and were 0.76 J/m² too high on average, most of all on nitrides, SiC and diamond, and their differences were worse than predicting none (1.04 against 0.54 J/m²). The dipole is unchecked. Where two metals' barriers were calculated to differ by 0.65 eV or more, the measured difference was typically a third of that, so a ranking of metals is the calculation's, and may not hold in real contacts. The 25 electron barriers that were calculated at 0.6 eV or less, with 1.5 eV or more for holes, were 0.5 eV too low on average. About a fifth of the library was added after this comparison: most of its magnets, ordered alloys and semimetals, every crystal of over 24 atoms, and those with Pr, Nd or a noble gas. Eleven electron barriers with those metals, seven of them Cr's, were then 0.77 eV off, or 0.43 without Cr on BN, which was 2.2 eV too low. Three more were stopped unfinished.", "properties": {"electron barrier": {"bar": "missed, with an error in a change of substrate of 0.63 eV, against a bar of 0.40 and 1.31 for predicting no change", "least_change_taken_as_resolved": "0.65 eV"}, "hole barrier": {"bar": "missed, with an error in a change of substrate of 0.80 eV, against a bar of 0.40 and 1.71 for predicting no change", "least_change_taken_as_resolved": "0.8 eV"}}, "failed": {"a barrier's change between two metals on one substrate": "an error of 0.44 eV, against a bar of 0.40 and 0.38 for predicting no change", "work of separation": "an error in a change of 1.04 J/m², against a bar of 0.45 and 0.54 for predicting no change"}}, "known_limit": "Against measurements of liquid metals on crystals with a gap, this method's works of separation did worse than predicting no change. They are those of ideal, clean faces, and can be many times the measured ones, above all on diamond, SiC and nitrides. Our DFT code often warns that a k-mesh, which is shifted off Γ, lacks the crystal's symmetry. For 107 bulk crystals with that warning, the HSE06 gaps were within 0.1 eV of VASP's. Its effect on the slabs is untested.", "warnings": ["Spin–orbit coupling may close or invert GaGeTe's gap, which these edges don't allow for, so they may be out by a few tenths of an eV.", "Under this face, TiW's ordered cell has planes with unlike shares of Ti and W, where a random alloy's are alike. So its bare levels and the values belong to this ordering and ending, and needn't be the alloy's.", "TiW is a small ordered cell, which stands for a crystal whose mixed atoms are usually disordered.", "Nothing tests how far the two crystals would react in time, or whether this interface could be grown. Other faces, endings or oxygen contents can give very different values."], "caution": "Some of these results are doubtful; see the notes after them.", "substrate": {"formula": "GaGeTe", "space_group": "R-3m", "lattice_lengths_A": [4.054, 4.054, 35.182], "face": "(0001)", "cells_in_the_ending": 1, "outer_planes_before_relaxing": "Te, Ga at 1.3 Å", "on_the_relaxed_bare_face": "each element's outermost atom lies at a depth of 0.0 Å for Te, 1.3 Å for Ga and 3.7 Å for Ge", "hse06_gap_eV": 0.8, "r2scan_rvv10_gap_without_spin_orbit_coupling_eV": 0.51, "spin_orbit_coupling_included": true, "bare_ionisation_energy_eV": 4.62, "bare_electron_affinity_eV": 3.82}, "film": {"formula": "TiW", "space_group": "Fd-3m", "lattice_lengths_A": [6.341, 6.341, 6.341], "face": "(111)", "cells_in_the_ending": 1, "outer_planes_before_relaxing": "Ti, Ti at 0.9 Å, W at 1.8 Å, W at 2.7 Å", "on_the_relaxed_bare_face": "each element's outermost atom lies at a depth of 0.0 Å for Ti and 1.5 Å for W", "note": "The lattice lengths are the unstrained crystal's, and the bare levels the strained film's.", "bare_work_function_eV": 3.45}, "fit": "3 cells of TiW(111) on 4 of GaGeTe(0001), with [11-2] along [1-210], in 56.9 Å² and 96 atoms; the film is strained by +4.4% and +4.4% in the plane and −4.4% along its normal", "values": {"electron_barrier_eV": 0.79, "hole_barrier_eV": 0.01, "work_of_separation_J_per_m2": 1.78, "shortest_distance_across_A": 2.66, "interface_dipole_eV": -1.16}, "standard_errors": {"electron_barrier_eV": 0.2, "hole_barrier_eV": 0.2, "interface_dipole_eV": 0.2}, "definitions": {"electron_barrier_eV": "The substrate's conduction edge less the Fermi level.", "hole_barrier_eV": "The Fermi level less the substrate's valence edge.", "work_of_separation_J_per_m2": "The energy to part the interface into two relaxed slabs, with the film still strained.", "shortest_distance_across_A": "The shortest distance between an atom of the substrate and one of the film.", "interface_dipole_eV": "How far joining raises the film's levels against the substrate's, from where a common vacuum level puts them.", "standard_errors": "Rough allowances for tied endings, a field in a slab, charge in r²SCAN's bands or a semimetal's gap on the k-mesh. They aren't statistical, and leave out the method's own error."}, "search": ["the learned potential PET-MAD, with D3's dispersion, relaxed 30 placings of 3 pairs of endings, and has a work of separation of 1.83 J/m² for this one", "GaGeTe ends, before relaxing and in one cell of its face, in Te, Ga at 1.3 Å", "TiW ends, before relaxing and in one cell of its face, in Ti, Ti at 0.9 Å, W at 1.8 Å, W at 2.7 Å", "TiW's indices are on its ordered cell's axes, and its (111) is the (111) face of its parent bcc"], "other_endings": ["in the same DFT with TiW ending in Ti, W at 0.9 Å, W at 1.8 Å, Ti at 2.7 Å, which ranks 0.30 J/m² behind: electron barrier 0.72 eV, hole barrier 0.09 eV, dipole −1.08 eV and work of separation 1.49 J/m², with a bare work function of 3.45 eV for TiW and Ti–Te nearest across (its joined cell's furthest atom, of Te, moved 1.86 Å; less sure, for charge in r²SCAN's own bands and a rearranged joined cell)", "in the same DFT with TiW ending in W, W at 0.9 Å, Ti at 1.8 Å, Ti at 2.7 Å, which ranks 0.41 J/m² behind: electron barrier 0.77 eV, hole barrier 0.04 eV, dipole −0.10 eV and work of separation 1.45 J/m², with a bare work function of 4.48 eV for TiW and Ti–Te nearest across (its joined cell's furthest atom, of Te, moved 1.55 Å; less sure, for charge in r²SCAN's own bands and a rearranged joined cell)"], "bonding": "shortest distance across 2.66 Å (W–Te, the film's atom first); contacts within 1.17 times their covalent radii and 0.7 Å of both atoms' shortest: W–Te 1.8 per nm² at 2.66 Å, Ti–Te 26.3 per nm² at 2.78–3.32 Å", "structure": {"cell_A": [[8.108, 0.0, 0.0], [-4.054, 7.022, 0.0], [0.0, 0.0, 48.0]], "symbols": "Te Ga Ge Ge Ga Te Te Ga Ge Ge Ga Te Te Ga Ge Ge Ga Te Te Ga Ge Ge Ga Te Te Ga Ge Ge Ga Te Te Ga Ge Ge Ga Te Te Ga Ge Ge Ga Te Te Ga Ge Ge Ga Te W W Ti Ti W W Ti Ti W W Ti Ti W W Ti Ti W W Ti Ti W W Ti Ti W W Ti Ti W W Ti Ti W W Ti Ti W W Ti Ti W W Ti Ti W W Ti Ti", "substrate_atoms": 48, "positions_from_the_learned_potential_A": [[0.01, 0.0, 6.56], [2.03, 1.17, 7.81], [2.03, 1.17, 10.24], [0.0, 2.34, 11.05], [-0.0, 2.34, 13.47], [2.03, 3.51, 14.73], [0.0, 2.34, 18.3], [-2.03, 3.51, 19.56], [2.03, 3.51, 21.98], [2.02, 1.19, 22.81], [1.81, 1.47, 25.27], [-0.53, 2.11, 26.58], [-2.02, 3.51, 6.56], [0.01, 4.68, 7.81], [0.0, 4.68, 10.24], [-2.03, 5.85, 11.05], [-2.03, 5.85, 13.47], [-0.0, 7.02, 14.73], [-2.03, 5.85, 18.3], [-4.05, 7.02, 19.56], [-0.0, 7.02, 21.98], [-0.01, 4.67, 22.84], [0.49, 4.98, 25.29], [-1.8, 6.1, 26.51], [4.06, 0.0, 6.56], [6.09, 1.17, 7.81], [6.08, 1.17, 10.24], [4.05, 2.34, 11.05], [4.05, 2.34, 13.47], [6.08, 3.51, 14.73], [4.05, 2.34, 18.3], [2.03, 3.51, 19.56], [6.08, 3.51, 21.98], [6.06, 1.16, 22.82], [6.2, 0.16, 25.08], [3.35, 3.19, 26.66], [2.03, 3.51, 6.56], [4.06, 4.68, 7.81], [4.05, 4.68, 10.24], [2.03, 5.85, 11.05], [2.03, 5.85, 13.47], [4.05, 7.02, 14.73], [2.03, 5.85, 18.3], [-0.0, 7.02, 19.56], [4.05, 7.02, 21.98], [4.09, 4.68, 22.81], [3.89, 5.37, 25.16], [1.61, 6.36, 27.85], [0.3, 4.03, 41.44], [5.72, 4.03, 40.74], [7.07, 1.69, 40.1], [0.31, 4.03, 39.06], [5.72, 4.03, 38.2], [7.07, 1.69, 37.34], [0.31, 4.03, 36.46], [5.72, 4.03, 35.57], [7.07, 1.69, 34.7], [0.31, 4.03, 33.83], [5.72, 4.03, 32.94], [7.06, 1.71, 32.03], [0.31, 4.03, 31.16], [5.74, 4.04, 30.31], [-0.75, 1.57, 29.34], [-0.27, 4.21, 28.45], [4.36, 6.37, 41.44], [1.66, 6.37, 40.74], [3.01, 4.03, 40.1], [4.36, 6.37, 39.06], [1.66, 6.37, 38.2], [3.01, 4.03, 37.34], [4.36, 6.38, 36.46], [1.66, 6.37, 35.57], [3.01, 4.03, 34.7], [4.36, 6.37, 33.83], [1.66, 6.37, 33.02], [3.03, 4.04, 32.03], [4.36, 6.37, 31.19], [1.67, 6.37, 30.5], [2.79, 3.89, 29.34], [4.44, 5.83, 28.61], [4.36, 1.69, 41.44], [1.66, 1.69, 40.74], [-1.04, 6.37, 40.1], [4.36, 1.69, 39.06], [1.66, 1.69, 38.2], [-1.04, 6.37, 37.34], [4.36, 1.69, 36.46], [1.66, 1.69, 35.57], [-1.04, 6.37, 34.7], [4.36, 1.69, 33.83], [1.66, 1.69, 32.97], [-1.04, 6.35, 32.03], [4.37, 1.69, 31.2], [1.7, 1.67, 30.43], [-1.03, 6.59, 29.32], [4.86, 2.03, 28.63]], "relaxed_positions_A": [[0.01, 0.0, 6.56], [2.03, 1.17, 7.81], [2.03, 1.17, 10.24], [0.0, 2.34, 11.05], [0.0, 2.34, 13.47], [2.03, 3.51, 14.73], [0.0, 2.34, 18.3], [-2.03, 3.51, 19.56], [2.03, 3.51, 21.98], [2.01, 1.19, 22.78], [1.77, 1.57, 25.22], [-0.54, 2.24, 26.56], [-2.02, 3.51, 6.56], [0.01, 4.68, 7.81], [0.0, 4.68, 10.24], [-2.03, 5.85, 11.05], [-2.03, 5.85, 13.47], [0.0, 7.02, 14.73], [-2.03, 5.85, 18.3], [-4.05, 7.02, 19.56], [0.0, 7.02, 21.98], [-0.02, 4.66, 22.81], [0.37, 5.08, 25.26], [-1.84, 6.24, 26.53], [4.06, 0.0, 6.56], [6.09, 1.17, 7.81], [6.08, 1.17, 10.24], [4.05, 2.34, 11.05], [4.05, 2.34, 13.47], [6.08, 3.51, 14.73], [4.05, 2.34, 18.3], [2.03, 3.51, 19.56], [6.08, 3.51, 21.98], [6.06, 1.18, 22.81], [6.14, 0.14, 25.06], [3.45, 3.18, 26.65], [2.03, 3.51, 6.56], [4.06, 4.68, 7.81], [4.05, 4.68, 10.24], [2.03, 5.85, 11.05], [2.03, 5.85, 13.47], [4.05, 7.02, 14.73], [2.03, 5.85, 18.3], [0.0, 7.02, 19.56], [4.05, 7.02, 21.98], [4.09, 4.68, 22.8], [3.87, 5.4, 25.15], [1.63, 6.36, 27.82], [0.38, 4.0, 41.38], [5.79, 4.0, 40.68], [7.14, 1.66, 40.04], [0.39, 4.0, 39.0], [5.79, 4.0, 38.14], [7.14, 1.66, 37.28], [0.39, 4.0, 36.4], [5.79, 4.0, 35.51], [7.14, 1.66, 34.65], [0.39, 4.0, 33.77], [5.79, 3.99, 32.9], [7.09, 1.68, 31.97], [0.4, 4.02, 31.12], [5.8, 4.01, 30.28], [-0.5, 1.59, 29.29], [-0.33, 4.35, 28.43], [4.43, 6.34, 41.38], [1.74, 6.34, 40.68], [3.09, 4.0, 40.04], [4.44, 6.34, 39.0], [1.74, 6.34, 38.14], [3.09, 4.0, 37.28], [4.44, 6.34, 36.4], [1.74, 6.34, 35.51], [3.09, 4.0, 34.65], [4.44, 6.34, 33.77], [1.73, 6.34, 32.96], [3.11, 4.04, 32.0], [4.42, 6.34, 31.15], [1.75, 6.34, 30.47], [2.8, 3.65, 29.32], [4.39, 5.55, 28.56], [4.43, 1.66, 41.38], [1.74, 1.66, 40.68], [-0.96, 6.34, 40.04], [4.44, 1.66, 39.0], [1.74, 1.66, 38.14], [-0.97, 6.34, 37.28], [4.44, 1.66, 36.4], [1.74, 1.66, 35.51], [-0.96, 6.34, 34.65], [4.44, 1.66, 33.77], [1.73, 1.66, 33.0], [-0.97, 6.29, 31.99], [4.45, 1.65, 31.16], [1.77, 1.63, 30.54], [-1.1, 6.68, 29.27], [5.13, 2.06, 28.55]], "largest_force_eV_per_A": 0.062}, "notes_on_the_results": {"warnings": ["The Fermi level has reached r²SCAN's own valence band, whose carriers hold it back, so the barriers are less sure. The edges are read just behind the relaxed atoms.", "The joined cell has rearranged, moving an atom of Te in GaGeTe by 1.5 Å, and another search could end elsewhere."]}, "run_times": ["structure search with the learned potential PET-MAD and D3 (96 atoms): 146 s on 16 vCPUs (Intel Xeon).", "r²SCAN+rVV10 potentials and edges of a bulk crystal in our DFT code (6 atoms): 5 s on 16 vCPUs (AMD EPYC).", "HSE06 band edges of a bulk crystal in our DFT code (6 atoms): 15 s on 16 vCPUs (AMD EPYC).", "r²SCAN+rVV10 relaxation of a slab in our DFT code, 7 runs (48 to 96 atoms): 37 to 456 s each on 16 vCPUs (AMD EPYC, Intel Xeon).", "r²SCAN+rVV10 single point of a slab in our DFT code, 3 runs (96 atoms): 208 to 255 s each on 60 vCPUs (AMD EPYC, Intel Xeon).", "r²SCAN+rVV10 single point of a slab in our DFT code, 4 runs (48 atoms): 93 to 126 s each on 16 vCPUs (AMD EPYC, Intel Xeon)."]}